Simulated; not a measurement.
{"formula": "Ba3Nb2S9", "space_group": "P2_1/c", "property": "band gap", "method": {"name": "HSE06, without phonons or spin–orbit coupling, but for the values that name the coupling", "program": "dft", "known_error": "In our tests on 150 semiconductors to which it gave 1 to 4 eV, HSE06 missed the measured gap by 0.3 eV on average, and was up to about 1 eV too narrow in ionic ones."}, "values": {"band_gap_eV": 2.27, "gap_type": "direct", "valence_top_at": "Γ", "conduction_bottom_at": "Γ", "least_direct_gap_eV": 2.27, "band_gap_with_spin_orbit_eV": 2.27}, "structure": {"cell": {"a": 7.088, "b": 11.865, "c": 16.986, "beta": 97.5}, "sites": [["Ba", "4e", 0.2399, 0.0638, 0.4186], ["Ba", "4e", 0.2371, 0.7466, 0.7454], ["Ba", "4e", 0.2391, 0.0903, 0.0878], ["Nb", "4e", 0.2159, 0.0575, 0.8537], ["Nb", "4e", 0.2734, 0.0744, 0.654], ["S", "4e", 0.0073, 0.021, 0.2447], ["S", "4e", -0.0064, 0.6569, 0.5795], ["S", "4e", 0.0079, 0.1886, 0.6172], ["S", "4e", 0.204, 0.5807, 0.0761], ["S", "4e", 0.2744, 0.2347, 0.7695], ["S", "4e", 0.3152, 0.5788, 0.4419], ["S", "4e", 0.461, 0.2105, 0.8761], ["S", "4e", 0.4791, 0.5126, 0.2608], ["S", "4e", 0.4902, 0.1625, 0.586]], "relaxed_in": "r²SCAN+rVV10", "starting_structure": "a guess, made by putting other elements into another crystal's structure, and relaxing or resizing it with learned potentials"}, "ground_state": {"method": "r²SCAN+rVV10", "program": "dft", "energy_above_hull_meV_per_atom": 0, "band_gap_eV": 1.73, "magnetic_order": "none"}, "notes_on_the_results": {"notes": ["Spin–orbit coupling doesn't change the gap in r²SCAN on this structure, and so is taken not to change HSE06's."]}, "run_times": {"this_property": ["HSE06 single point with band energies (56 atoms, 4 k-points, bands at 6 k-points): 68 s on 32 vCPUs (AMD EPYC).", "r²SCAN single point, 2 runs (56 atoms): 13 s (8 k-points) and 30 s (36 k-points) on 16 vCPUs (AMD EPYC).", "r²SCAN single point with band energies, 2 runs (56 atoms, 8 k-points): 16 s (bands at 5 k-points) and 40 s (bands at 33 k-points) on 16 vCPUs (AMD EPYC).", "r²SCAN+SOC single point with band energies (56 atoms, 8 k-points, with a search for the band edges over many further k-points): 87 s on 16 vCPUs (AMD EPYC).", "Together these used 86 vCPU-minutes.", "Of these, the runs added for a study of the band edges with spin–orbit coupling (methods run: r²SCAN, r²SCAN+SOC) used 50 vCPU-minutes.", "A calculation may also rest on runs that weren't added for it."]}}